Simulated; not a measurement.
{"subject": "Diffusion of B along the Σ5 (001) twist boundary of W (bcc)", "series": ["Solutes and the host's own atoms diffusing along the Σ5 (001) twist boundary of W (bcc), in which the moving element changes", "Diffusion of B along grain boundaries of W (bcc), in which the boundary changes", "Diffusion of B along the Σ5 (001) twist boundary of metals, in which the host changes"], "method": "Plane-wave PAW r²SCAN, at a cutoff of 330 eV, with no spin–orbit coupling, zero-point energy, tunnelling or entropy. The periodic cell has 164 sites and one defect, 10.0 Å from its images. Its size is fixed, as are the atoms at its second boundary, 13.9 Å away on one side and 12.6 Å on the other side. The perfect crystal's cell has 128 sites, and meshes that are about as dense. A learned potential proposed the defect's forms and the hops between them, some of several atoms at once, within about 4.5 Å of the boundary. An optimiser of ours then relaxed on r²SCAN's forces the forms that might be lowest, and the forms and saddles of the lowest routes, aiming at 0.03 eV/Å, on 4 k-points and with a Gaussian smearing of 0.25 eV. Those runs had no spin. Hops in which atoms pass from site to site in a ring round the cell were left out. Each relaxed hop was traced from end to end, in steps that move no atom by more than about 1 Å, so a short one may have no points but its ends and its top. No frequencies were calculated. Each energy is a single point on 23 k-points, with a search for lower electronic states, extrapolated from a smearing of 0.15 eV. There the program solves a few k-points and interpolates to the rest, and the search's trials take a coarser mesh. The other methods are such single points on r²SCAN's deciding structures, on 23 k-points, scaled to their own volume of W: PBEsol (330 eV, lengths × 0.9952) and RPBE (330 eV, lengths × 1.0091). Lengths, charges and moments are r²SCAN's. A route is a chain of hops that carries B on without end, at least partly along the named direction, and its migration barrier is its highest point over that defect's lowest form. Each activation energy counts from the lowest state in its own cell, so where the boundary binds the mover it can have a higher one than the crystal and still carry more. An activation energy adds the cost of forming that defect from the lowest state of B in the same cell, with the host's atoms taken from or given to the perfect crystal. B was made to travel only as an interstitial.", "known_errors": "In random cases without a gap, a second search, twice as hard and on another potential, changed the easiest direction's value by 0.03 eV on average (2% of the mean value), and by over 0.1 eV in 4 of 32, and the other direction's by 0.02 eV on average (1% of the mean value), and by over 0.1 eV in 3 of 32. In tests, mostly of metals' grain boundaries, a new search in a cell of about twice the area changed the easiest direction's value by 0.15 eV on average (8% of the mean value), and by over 0.1 eV in 7 of 12, and the other direction's by 0.13 eV on average (6% of the mean value), and by over 0.1 eV in 3 of 11. One ordered boundary or interface at 0 K isn't a real one, which is more disordered and has many routes.", "lab_check": "This sort missed its lab check, of activation energies in metals. Differences between guests in one metal were off by 0.41 eV, or 148% of their measured size. Differences between metals' self-diffusion were off by 0.50 eV, or 54% of their measured size. Most guests' measurements are of the triple product, which includes segregation, and were compared with the route's top over the guest in the perfect crystal. The median of three of our higher-energy boundaries stood for a polycrystal. Each was taken in its easiest direction, though a real polycrystal needs the harder ones too.", "clean_boundary": {"method": "r²SCAN", "crystal": "bcc", "sigma": 5, "disorientation_deg": 36.87, "energy_J_m2": 3.017, "excess_volume_A": 0.27, "work_of_separation_J_m2": 5.6, "roomiest_hole_radius_A": 2.18, "roomiest_hole_radius_in_the_bulk_A": 1.77, "repeat_in_coincidence_cells": 1, "found_by": "A search of 3,122 trials on interatomic potentials, ranked by the learned PET-MAD, varied the grains' slide, the boundary's number of atoms and its repeat, at the crystal's composition. r²SCAN relaxed the lowest candidates, and this is the lowest of those that ended soundly, or the simplest that ties with it. Another form lies within 3% of its energy."}, "in_the_perfect_crystal": [{"defect": "B on a site", "searched": {"PET-MAD": {"starts": 5, "forms": 1}, "r²SCAN": {"forms": 1}}, "forms": [{"form": "A", "B": {"neighbours_A": {"W": [2.35, 2.35, 2.35, 2.35, 2.43]}, "next_atom_beyond_those_A": 3.24, "Voronoi_volume_A3": 14.9, "from_the_nearest_W_site_A": 0.78, "Bader_charge_e": -0.78}, "over_the_lowest_form_eV": {"r²SCAN": 0.0}}], "lowest_form_over_the_lowest_state_of_B_here_eV": {"r²SCAN": 0.6, "PBEsol": 0.4, "RPBE": 0.55}}, {"defect": "B as an interstitial", "searched": {"PET-MAD": {"starts": 18, "forms": 1, "paths": 9}, "r²SCAN": {"forms": 1, "paths": 1}}, "forms": [{"form": "A", "B": {"neighbours_A": {"W": [1.97, 1.97, 2.21, 2.21, 2.21, 2.21]}, "next_atom_beyond_those_A": 3.55, "Voronoi_volume_A3": 9.6, "Bader_charge_e": -1.28}, "over_the_lowest_form_eV": {"r²SCAN": 0.0}}], "lowest_form_over_the_lowest_state_of_B_here_eV": {"r²SCAN": 0.0, "PBEsol": 0.0, "RPBE": 0.0}, "main_hops": [{"hop": 1, "between_forms": ["A", "A"], "atoms_that_move_A": [["B", 1.58]], "B_at_the_top": {"neighbours_A": {"W": [2.03, 2.03, 2.03, 2.03]}, "next_atom_beyond_those_A": 2.79, "Voronoi_volume_A3": 10.5, "Bader_charge_e": -0.98}, "top_over_its_two_ends_eV": {"r²SCAN": [1.7, 1.7]}, "top_over_the_lowest_form_eV": {"r²SCAN": 1.7}}], "lowest_route_in_any_direction": {"hops_in_a_repeat": 2, "repeat_A": 3.17, "highest_hop": 1, "migration_barrier_eV": {"r²SCAN": 1.7, "PBEsol": 1.6, "RPBE": 1.57}}}], "at_the_boundary": [{"defect": "B on a site", "searched": {"PET-MAD": {"starts": 42, "forms": 28}, "r²SCAN": {"forms": 1}}, "forms": [{"form": "A", "B": {"height_A": 0.35, "neighbours_A": {"W": [2.35, 2.35, 2.41, 2.43, 2.47, 2.55, 2.57, 2.58, 2.66, 2.67]}, "next_atom_beyond_those_A": 3.94, "Voronoi_volume_A3": 11.6, "from_the_nearest_W_site_A": 0.62, "Bader_charge_e": -0.96}, "host_atoms_well_off_their_sites": 1, "over_the_lowest_form_eV": {"r²SCAN": 0.0}}], "lowest_form_over_the_lowest_state_of_B_here_eV": {"r²SCAN": 1.79, "PBEsol": 1.83, "RPBE": 1.79}}, {"defect": "B as an interstitial", "searched": {"PET-MAD": {"starts": 224, "forms": 71, "paths": 442}, "r²SCAN": {"forms": 17, "paths": 16, "further_tops_looked_at": 14}}, "forms": [{"form": "A", "B": {"height_A": 0.73, "neighbours_A": {"W": [2.23, 2.23, 2.26, 2.26, 2.28, 2.33, 2.33]}, "next_atom_beyond_those_A": 3.62, "Voronoi_volume_A3": 11.0, "Bader_charge_e": -1.2}, "over_the_lowest_form_eV": {"r²SCAN": 0.0}}, {"form": "B", "B": {"height_A": 0.86, "neighbours_A": {"W": [2.16, 2.2, 2.2, 2.21, 2.31, 2.45, 2.47]}, "next_atom_beyond_those_A": 3.5, "Voronoi_volume_A3": 11.0, "Bader_charge_e": -1.17}, "over_the_lowest_form_eV": {"r²SCAN": 1.2}}, {"form": "C", "B": {"height_A": 1.77, "neighbours_A": {"W": [2.15, 2.18, 2.2, 2.21, 2.29, 2.47, 2.57]}, "next_atom_beyond_those_A": 3.5, "Voronoi_volume_A3": 11.2, "Bader_charge_e": -1.13}, "host_atoms_well_off_their_sites": 1, "over_the_lowest_form_eV": {"r²SCAN": 1.21}}, {"form": "D", "B": {"height_A": 1.77, "neighbours_A": {"W": [2.14, 2.18, 2.2, 2.21, 2.29, 2.48, 2.56]}, "next_atom_beyond_those_A": 3.5, "Voronoi_volume_A3": 11.2, "Bader_charge_e": -1.13}, "host_atoms_well_off_their_sites": 1, "over_the_lowest_form_eV": {"r²SCAN": 1.23}}, {"form": "E", "B": {"height_A": 0.85, "neighbours_A": {"W": [2.14, 2.17, 2.2, 2.2, 2.31, 2.47, 2.59]}, "next_atom_beyond_those_A": 3.51, "Voronoi_volume_A3": 11.2, "Bader_charge_e": -1.12}, "over_the_lowest_form_eV": {"r²SCAN": 1.29}}, {"form": "F", "B": {"height_A": 3.31, "neighbours_A": {"W": [2.15, 2.2, 2.25, 2.27, 2.3, 2.46, 2.5]}, "next_atom_beyond_those_A": 3.29, "Voronoi_volume_A3": 11.2, "Bader_charge_e": -1.09}, "host_atoms_well_off_their_sites": 2, "over_the_lowest_form_eV": {"r²SCAN": 1.5}}, {"form": "G", "B": {"height_A": 2.39, "neighbours_A": {"W": [2.15, 2.2, 2.25, 2.27, 2.3, 2.46, 2.51]}, "next_atom_beyond_those_A": 3.28, "Voronoi_volume_A3": 11.3, "Bader_charge_e": -1.08}, "over_the_lowest_form_eV": {"r²SCAN": 1.51}}, {"form": "H", "B": {"height_A": 3.31, "neighbours_A": {"W": [2.15, 2.2, 2.25, 2.27, 2.3, 2.46, 2.5]}, "next_atom_beyond_those_A": 3.29, "Voronoi_volume_A3": 11.3, "Bader_charge_e": -1.09}, "host_atoms_well_off_their_sites": 2, "over_the_lowest_form_eV": {"r²SCAN": 1.53}}, {"form": "I", "B": {"height_A": 2.39, "neighbours_A": {"W": [2.14, 2.2, 2.25, 2.27, 2.29, 2.46, 2.5]}, "next_atom_beyond_those_A": 3.28, "Voronoi_volume_A3": 11.2, "Bader_charge_e": -1.09}, "over_the_lowest_form_eV": {"r²SCAN": 1.54}}, {"form": "J", "B": {"height_A": 2.33, "neighbours_A": {"W": [2.08, 2.11, 2.11, 2.15, 2.28, 2.32]}, "next_atom_beyond_those_A": 3.4, "Voronoi_volume_A3": 10.7, "Bader_charge_e": -1.24}, "host_atoms_well_off_their_sites": 1, "over_the_lowest_form_eV": {"r²SCAN": 1.9}}, {"form": "K", "B": {"height_A": 1.41, "neighbours_A": {"W": [2.08, 2.11, 2.11, 2.15, 2.28, 2.33]}, "next_atom_beyond_those_A": 3.39, "Voronoi_volume_A3": 10.8, "Bader_charge_e": -1.23}, "over_the_lowest_form_eV": {"r²SCAN": 1.92}}, {"form": "L", "B": {"height_A": 1.41, "neighbours_A": {"W": [2.08, 2.11, 2.11, 2.15, 2.28, 2.33]}, "next_atom_beyond_those_A": 3.4, "Voronoi_volume_A3": 10.7, "Bader_charge_e": -1.23}, "over_the_lowest_form_eV": {"r²SCAN": 1.93}}, {"form": "M", "B": {"height_A": 2.33, "neighbours_A": {"W": [2.08, 2.11, 2.12, 2.15, 2.28, 2.33]}, "next_atom_beyond_those_A": 3.4, "Voronoi_volume_A3": 10.7, "Bader_charge_e": -1.23}, "host_atoms_well_off_their_sites": 1, "over_the_lowest_form_eV": {"r²SCAN": 1.94}}], "lowest_form_over_the_lowest_state_of_B_here_eV": {"r²SCAN": 0.0, "PBEsol": 0.0, "RPBE": 0.0}, "main_hops": [{"hop": 1, "between_forms": ["K", "B"], "atoms_that_move_A": [["B", 1.82]], "B_at_the_top": {"height_A": 1.29, "neighbours_A": {"W": [2.1, 2.11, 2.15, 2.23, 2.3]}, "next_atom_beyond_those_A": 2.66, "Voronoi_volume_A3": 11.1, "Bader_charge_e": -1.14}, "top_over_its_two_ends_eV": {"r²SCAN": [0.31, 1.03]}, "top_over_the_lowest_form_eV": {"r²SCAN": 2.23}}, {"hop": 2, "between_forms": ["J", "C"], "atoms_that_move_A": [["B", 1.8]], "B_at_the_top": {"height_A": 2.2, "neighbours_A": {"W": [2.1, 2.1, 2.15, 2.22, 2.31]}, "next_atom_beyond_those_A": 2.67, "Voronoi_volume_A3": 11.1, "Bader_charge_e": -1.14}, "top_over_its_two_ends_eV": {"r²SCAN": [0.34, 1.03]}, "top_over_the_lowest_form_eV": {"r²SCAN": 2.24}}, {"hop": 3, "between_forms": ["E", "L"], "atoms_that_move_A": [["B", 1.83]], "B_at_the_top": {"height_A": 1.28, "neighbours_A": {"W": [2.1, 2.11, 2.15, 2.22, 2.31]}, "next_atom_beyond_those_A": 2.68, "Voronoi_volume_A3": 11.1, "Bader_charge_e": -1.14}, "top_over_its_two_ends_eV": {"r²SCAN": [0.96, 0.31]}, "top_over_the_lowest_form_eV": {"r²SCAN": 2.25}}, {"hop": 4, "between_forms": ["F", "M"], "atoms_that_move_A": [["B", 1.57]], "B_at_the_top": {"height_A": 2.72, "neighbours_A": {"W": [2.09, 2.14, 2.14, 2.16, 2.34]}, "next_atom_beyond_those_A": 2.79, "Voronoi_volume_A3": 11.6, "Bader_charge_e": -0.98}, "top_over_its_two_ends_eV": {"r²SCAN": [0.75, 0.31]}, "top_over_the_lowest_form_eV": {"r²SCAN": 2.25}}, {"hop": 5, "between_forms": ["G", "K"], "atoms_that_move_A": [["B", 1.56]], "B_at_the_top": {"height_A": 1.81, "neighbours_A": {"W": [2.09, 2.14, 2.14, 2.16, 2.35]}, "next_atom_beyond_those_A": 2.79, "Voronoi_volume_A3": 11.6, "Bader_charge_e": -0.98}, "top_over_its_two_ends_eV": {"r²SCAN": [0.75, 0.34]}, "top_over_the_lowest_form_eV": {"r²SCAN": 2.26}}, {"hop": 6, "between_forms": ["H", "J"], "atoms_that_move_A": [["B", 1.58]], "B_at_the_top": {"height_A": 2.73, "neighbours_A": {"W": [2.09, 2.14, 2.14, 2.16, 2.35]}, "next_atom_beyond_those_A": 2.8, "Voronoi_volume_A3": 11.6, "Bader_charge_e": -0.98}, "top_over_its_two_ends_eV": {"r²SCAN": [0.73, 0.36]}, "top_over_the_lowest_form_eV": {"r²SCAN": 2.26}}, {"hop": 7, "between_forms": ["M", "D"], "atoms_that_move_A": [["B", 1.8]], "B_at_the_top": {"height_A": 2.2, "neighbours_A": {"W": [2.1, 2.11, 2.15, 2.22, 2.29]}, "next_atom_beyond_those_A": 2.67, "Voronoi_volume_A3": 11.1, "Bader_charge_e": -1.14}, "top_over_its_two_ends_eV": {"r²SCAN": [0.33, 1.03]}, "top_over_the_lowest_form_eV": {"r²SCAN": 2.27}}, {"hop": 8, "between_forms": ["I", "L"], "atoms_that_move_A": [["B", 1.56]], "B_at_the_top": {"height_A": 1.81, "neighbours_A": {"W": [2.09, 2.14, 2.14, 2.16, 2.35]}, "next_atom_beyond_those_A": 2.79, "Voronoi_volume_A3": 11.5, "Bader_charge_e": -0.98}, "top_over_its_two_ends_eV": {"r²SCAN": [0.73, 0.33]}, "top_over_the_lowest_form_eV": {"r²SCAN": 2.27}}], "lowest_route_along_[310]": {"hops_in_a_repeat": 8, "repeat_A": {"[310]": 10.02, "[-130]": 0.0}, "highest_hop": 8, "migration_barrier_eV": {"r²SCAN": 2.27, "PBEsol": 2.11, "RPBE": 2.01}}, "lowest_route_along_[-130]": {"hops_in_a_repeat": 8, "repeat_A": {"[310]": 0.0, "[-130]": 10.02}, "highest_hop": 7, "migration_barrier_eV": {"r²SCAN": 2.27, "PBEsol": 2.1, "RPBE": 1.99}}}], "result": {"in the perfect crystal": {"carried_in_r²SCAN_by": "B as an interstitial", "activation_energy_eV": {"r²SCAN": 1.7, "PBEsol": 1.6, "RPBE": 1.57}}, "along [310]": {"carried_in_r²SCAN_by": "B as an interstitial", "activation_energy_eV": {"r²SCAN": 2.27, "PBEsol": 2.11, "RPBE": 2.01}}, "along [-130]": {"carried_in_r²SCAN_by": "B as an interstitial", "activation_energy_eV": {"r²SCAN": 2.27, "PBEsol": 2.1, "RPBE": 1.99}}, "segregation_energy_eV_negative_if_bound": {"r²SCAN": -4.51, "PBEsol": -4.32, "RPBE": -4.06}, "easiest_top_over_the_lowest_state_in_the_perfect_crystal_eV": {"r²SCAN": -2.24, "PBEsol": -2.22, "RPBE": -2.06}, "easiest_direction_less_the_perfect_crystal_eV": {"r²SCAN": 0.57, "PBEsol": 0.5, "RPBE": 0.43}, "agreement": "The methods agree on the sign. In r²SCAN, PBEsol and RPBE the activation energy is higher along the boundary. They span 0.14 eV, or 25% of the largest.", "with_the_segregation_energy_counted": {"about": "That difference plus the segregation energy is the change in the activation energy of the flux of B, while it's dilute and in equilibrium with the perfect crystal. A strongly bound one soon fills its sites, and then gains less.", "easiest_direction_less_the_perfect_crystal_eV": {"r²SCAN": -3.94, "PBEsol": -3.82, "RPBE": -3.63}, "agreement": "The methods agree on the sign. In r²SCAN, PBEsol and RPBE that flux has a lower activation energy along the boundary. They span 0.31 eV, or 8% of the largest."}, "log10_rates": {"about": "The common logarithm of (kT/h) exp(−E/kT), per second, with that activation energy as E. The prefactor is assumed, and entropies and correlation are left out, so it may be off by a few powers of ten.", "at_100_C": {"easiest direction": {"r²SCAN": -17.8, "PBEsol": -15.5, "RPBE": -14.0, "spread": 3.8}, "perfect crystal": {"r²SCAN": -10.1, "PBEsol": -8.7, "RPBE": -8.3, "spread": 1.8}}, "at_400_C": {"easiest direction": {"r²SCAN": -3.8, "PBEsol": -2.6, "RPBE": -1.8, "spread": 2.0}, "perfect crystal": {"r²SCAN": 0.4, "PBEsol": 1.2, "RPBE": 1.4, "spread": 1.0}}}}, "structures": {"of": "B as an interstitial, at the boundary, relaxed in r²SCAN", "cell_A": [[10.0212, 0.0, 0.0], [0.0, 10.0212, 0.0], [-1.0159, -0.998, 26.5271]], "boundary_at_z_A": 13.26, "symbols": "W W W W W W W W W W W W W W W W W W W W W W W W W W W W W W W W W W W W W W W W W W W W W W W W W W W W W W W W W W W W W W W W W W W W W W W W W W W W W W W W W W W W W W W W W W W W W W W W W W W W W W W W W W W W W W W W W W W W W W W W W W W W W W W W W W W W W W W W W W W W W W W W W W W W W W W W W W W W W W W W W W W W B", "lowest_form_A": [[3.92, 2.61, 0.4], [5.11, -0.62, 0.41], [2.42, -0.07, 0.87], [6.6, 2.07, 0.87], [4.51, -4.01, 0.87], [4.86, 0.54, 24.97], [2.14, -0.53, 24.98], [2.71, -3.55, 25.26], [4.3, 3.55, 25.27], [6.58, -1.28, 25.9], [5.44, -3.73, 25.91], [8.94, 7.62, 0.4], [10.12, 4.39, 0.41], [7.43, 4.94, 0.87], [11.61, 7.08, 0.87], [9.52, 1.0, 0.87], [9.87, 5.56, 24.97], [7.15, 4.48, 24.98], [7.72, 1.46, 25.26], [9.31, 8.56, 25.27], [11.58, 3.73, 25.9], [10.45, 1.28, 25.91], [7.5, -0.05, 2.28], [6.52, -2.96, 2.29], [3.54, -2.0, 2.36], [5.48, 4.0, 2.36], [4.51, 1.0, 2.44], [5.52, -1.0, 3.88], [3.5, 3.0, 3.89], [4.51, -4.01, 3.93], [6.53, 2.0, 3.94], [2.49, 0.0, 3.94], [7.52, -0.01, 5.49], [3.51, -2.0, 5.5], [6.51, -3.0, 5.5], [5.51, 4.01, 5.5], [4.51, 1.0, 5.53], [5.51, -1.0, 7.07], [4.51, -4.01, 7.09], [6.51, 2.01, 7.09], [3.5, 3.0, 7.08], [2.5, 0.0, 7.09], [7.52, 0.0, 8.64], [3.5, -2.0, 8.64], [0.5, -1.0, 8.65], [6.51, -3.0, 8.68], [4.5, 1.0, 8.69], [5.51, -1.0, 10.21], [4.53, -4.01, 10.24], [6.49, 2.01, 10.24], [3.5, 2.97, 10.27], [2.5, 0.04, 10.26], [0.5, -1.0, 11.71], [3.45, -2.05, 11.72], [7.57, 0.05, 11.72], [4.67, 0.82, 11.97], [6.35, -2.83, 11.96], [3.57, 2.74, 13.3], [2.38, 0.18, 13.3], [4.61, -4.48, 13.78], [6.4, 2.48, 13.78], [6.77, -0.42, 14.14], [4.24, -1.58, 14.15], [4.84, 0.65, 15.49], [6.18, -2.65, 15.49], [1.92, -0.62, 15.7], [4.06, 3.59, 15.7], [3.01, -3.51, 15.72], [6.97, -0.5, 17.18], [5.01, -4.49, 17.21], [6.0, 2.49, 17.21], [3.0, 1.51, 17.23], [4.04, -1.5, 17.19], [4.99, 0.5, 18.76], [6.01, -2.5, 18.76], [4.0, 3.52, 18.79], [3.0, -3.51, 18.8], [2.01, -0.51, 18.8], [1.0, -2.51, 20.36], [7.0, -0.49, 20.35], [5.01, -4.51, 20.35], [3.0, 1.51, 20.38], [4.01, -1.5, 20.37], [6.01, -2.5, 21.93], [4.97, 0.5, 21.93], [3.0, -3.49, 21.94], [4.0, 3.5, 21.94], [2.03, -0.49, 21.94], [1.0, -2.5, 23.45], [4.97, -4.56, 23.45], [7.04, -0.45, 23.46], [2.89, 1.62, 23.61], [4.11, -1.61, 23.61], [12.52, 4.96, 2.28], [11.54, 2.06, 2.28], [8.55, 3.02, 2.36], [10.5, 9.01, 2.36], [9.52, 6.01, 2.43], [10.53, 4.01, 3.89], [8.51, 8.01, 3.89], [9.52, 1.0, 3.93], [11.54, 7.01, 3.94], [7.5, 5.01, 3.94], [12.53, 5.0, 5.49], [8.52, 3.01, 5.5], [11.52, 2.01, 5.5], [10.52, 9.02, 5.5], [9.52, 6.01, 5.53], [10.52, 4.01, 7.07], [9.52, 1.0, 7.08], [11.52, 7.01, 7.08], [8.52, 8.01, 7.08], [7.51, 5.02, 7.09], [12.53, 5.0, 8.65], [8.51, 3.02, 8.65], [5.51, 4.01, 8.65], [11.52, 2.01, 8.68], [9.52, 6.01, 8.69], [10.52, 4.01, 10.23], [9.52, 1.02, 10.21], [11.52, 7.0, 10.22], [8.51, 7.98, 10.26], [7.52, 5.05, 10.27], [5.51, 4.01, 11.74], [8.42, 2.98, 11.75], [12.62, 5.03, 11.75], [9.66, 5.87, 11.94], [11.37, 2.15, 11.93], [8.63, 7.84, 13.3], [7.44, 5.28, 13.3], [9.4, 0.86, 13.48], [11.63, 7.16, 13.48], [11.8, 4.51, 14.17], [9.24, 3.51, 14.18], [9.87, 5.71, 15.49], [11.17, 2.31, 15.49], [6.95, 4.44, 15.7], [9.1, 8.65, 15.7], [8.01, 1.51, 15.72], [11.97, 4.5, 17.17], [10.02, 0.53, 17.24], [11.01, 7.49, 17.24], [8.01, 6.52, 17.23], [9.06, 3.52, 17.18], [10.0, 5.51, 18.76], [11.02, 2.51, 18.77], [9.01, 8.53, 18.8], [8.01, 1.51, 18.8], [7.01, 4.51, 18.79], [6.0, 2.51, 20.35], [12.01, 4.52, 20.34], [10.02, 0.5, 20.36], [8.01, 6.52, 20.38], [9.02, 3.51, 20.36], [11.02, 2.51, 21.93], [9.99, 5.51, 21.94], [8.01, 1.52, 21.94], [9.01, 8.51, 21.94], [7.04, 4.52, 21.94], [6.01, 2.51, 23.45], [9.98, 0.46, 23.46], [12.05, 4.56, 23.46], [7.9, 6.63, 23.61], [9.12, 3.4, 23.6], [0.5, -1.0, 13.99]], "top_of_the_easiest_route_A": [[3.92, 2.61, 0.4], [5.11, -0.62, 0.41], [2.42, -0.07, 0.87], [6.6, 2.07, 0.87], [4.51, -4.01, 0.87], [4.86, 0.54, 24.97], [2.14, -0.53, 24.98], [2.71, -3.55, 25.26], [4.3, 3.55, 25.27], [6.58, -1.28, 25.9], [5.44, -3.73, 25.91], [8.94, 7.62, 0.4], [10.12, 4.39, 0.41], [7.43, 4.94, 0.87], [11.61, 7.08, 0.87], [9.52, 1.0, 0.87], [9.87, 5.56, 24.97], [7.15, 4.48, 24.98], [7.72, 1.46, 25.26], [9.31, 8.56, 25.27], [11.58, 3.73, 25.9], [10.45, 1.28, 25.91], [7.52, -0.05, 2.28], [6.54, -2.95, 2.28], [3.54, -1.99, 2.36], [5.49, 4.0, 2.36], [4.52, 1.0, 2.43], [5.53, -1.0, 3.88], [3.52, 3.0, 3.88], [4.53, -4.01, 3.92], [6.55, 2.0, 3.94], [2.5, 0.0, 3.93], [7.54, -0.01, 5.48], [3.53, -2.0, 5.49], [6.53, -3.0, 5.48], [5.53, 4.01, 5.5], [4.54, 1.0, 5.52], [5.54, -1.0, 7.07], [4.54, -4.01, 7.07], [6.54, 2.0, 7.08], [3.54, 3.0, 7.06], [2.54, 0.01, 7.07], [7.56, 0.0, 8.64], [3.54, -2.0, 8.64], [0.53, -1.0, 8.63], [6.54, -3.0, 8.66], [4.55, 1.0, 8.67], [5.56, -1.0, 10.23], [4.56, -4.0, 10.22], [6.55, 2.01, 10.23], [3.55, 2.98, 10.22], [2.56, 0.04, 10.23], [0.55, -0.97, 11.72], [3.51, -2.01, 11.76], [7.62, 0.03, 11.75], [4.66, 0.91, 11.9], [6.48, -2.93, 11.89], [3.6, 2.87, 13.27], [2.52, 0.13, 13.27], [4.41, -4.21, 13.38], [6.6, 2.24, 13.52], [6.74, -0.42, 14.18], [4.31, -1.62, 14.31], [4.65, 0.89, 15.29], [6.76, -2.93, 15.02], [1.92, -0.6, 15.71], [4.06, 3.74, 15.68], [2.72, -3.58, 15.74], [6.92, -0.51, 17.12], [4.98, -4.47, 17.39], [5.94, 2.5, 17.23], [2.98, 1.5, 17.29], [4.03, -1.58, 17.11], [4.97, 0.49, 18.74], [5.99, -2.48, 18.81], [3.96, 3.51, 18.83], [2.94, -3.51, 18.81], [1.98, -0.51, 18.8], [0.96, -2.5, 20.37], [6.98, -0.48, 20.35], [4.98, -4.51, 20.4], [2.97, 1.5, 20.4], [3.98, -1.5, 20.37], [5.99, -2.5, 21.94], [4.96, 0.5, 21.93], [2.98, -3.49, 21.94], [3.98, 3.5, 21.95], [2.01, -0.49, 21.95], [0.98, -2.5, 23.45], [4.96, -4.55, 23.46], [7.02, -0.44, 23.46], [2.88, 1.62, 23.62], [4.09, -1.61, 23.6], [12.53, 4.96, 2.28], [11.55, 2.06, 2.28], [8.56, 3.02, 2.36], [10.5, 9.01, 2.36], [9.53, 6.01, 2.43], [10.54, 4.01, 3.88], [8.53, 8.02, 3.88], [9.54, 1.0, 3.92], [11.56, 7.01, 3.93], [7.51, 5.01, 3.94], [12.55, 5.0, 5.48], [8.54, 3.01, 5.49], [11.54, 2.01, 5.48], [10.54, 9.02, 5.49], [9.55, 6.02, 5.52], [10.55, 4.01, 7.06], [9.55, 1.0, 7.07], [11.56, 7.02, 7.07], [8.54, 8.02, 7.06], [7.54, 5.01, 7.08], [12.57, 5.01, 8.62], [8.55, 3.01, 8.64], [5.55, 4.01, 8.64], [11.56, 2.01, 8.65], [9.56, 6.01, 8.66], [10.56, 4.01, 10.21], [9.58, 1.01, 10.23], [11.56, 7.03, 10.22], [8.56, 7.99, 10.22], [7.56, 5.04, 10.23], [5.56, 4.01, 11.75], [8.54, 2.97, 11.77], [12.59, 5.04, 11.69], [9.68, 5.91, 11.87], [11.47, 2.1, 11.89], [8.68, 7.9, 13.24], [7.58, 5.1, 13.26], [9.53, 0.71, 13.64], [11.55, 7.39, 13.56], [11.74, 4.58, 14.13], [9.33, 3.38, 14.31], [9.64, 5.88, 15.28], [11.62, 2.06, 15.1], [6.84, 4.48, 15.7], [9.08, 8.68, 15.7], [7.93, 1.52, 15.73], [11.9, 4.46, 17.18], [10.01, 0.57, 17.2], [10.93, 7.52, 17.26], [7.99, 6.54, 17.32], [8.98, 3.55, 17.15], [9.97, 5.51, 18.77], [10.98, 2.51, 18.77], [8.98, 8.56, 18.81], [7.98, 1.51, 18.79], [7.0, 4.5, 18.83], [5.98, 2.5, 20.36], [11.98, 4.52, 20.36], [9.99, 0.51, 20.35], [7.98, 6.53, 20.41], [9.0, 3.51, 20.38], [11.0, 2.51, 21.94], [9.97, 5.51, 21.94], [7.99, 1.52, 21.94], [8.99, 8.52, 21.95], [7.02, 4.52, 21.96], [6.0, 2.51, 23.45], [9.97, 0.46, 23.46], [12.04, 4.56, 23.46], [7.89, 6.64, 23.62], [9.1, 3.4, 23.61], [4.81, -3.54, 15.47]]}, "run_times": ["search for forms and paths on the learned potential PET-MAD, 13 runs (128 to 165 atoms): 2 to 463 s each on 8 vCPUs (AMD EPYC, Intel Xeon).", "search for forms and paths on the learned potential PET-MAD (165 atoms): 3,113 s on 16 vCPUs (AMD EPYC).", "force constants on the learned potential PET-MAD, from which DFT's optimiser starts, 8 runs (164 to 165 atoms): 66 to 262 s each on 8 vCPUs (AMD EPYC, Intel Xeon).", "r²SCAN relaxations of forms, paths and saddles in the DFT code, 12 runs (164 to 165 atoms): 21 to 190 s each on one H100.", "r²SCAN single point, with a search for lower electronic states, in the DFT code, 24 runs (128 to 165 atoms): 28 to 48 s each on one H100.", "PBEsol stresses of the perfect crystal, for its lattice, in the DFT code (1 atoms): 4 s on 16 vCPUs (AMD EPYC).", "PBEsol single point, with a search for lower electronic states, in the DFT code, 7 runs (129 to 165 atoms): 17 to 39 s each on one H100.", "RPBE stresses of the perfect crystal, for its lattice, in the DFT code (1 atoms): 5 s on 16 vCPUs (AMD EPYC).", "RPBE single point, with a search for lower electronic states, in the DFT code, 7 runs (128 to 165 atoms): 14 to 28 s each on one H100.", "r²SCAN single point, with a search for lower electronic states, in the DFT code, 2 runs (128 to 164 atoms): 241 to 1,132 s each on 16 vCPUs (AMD EPYC, Intel Xeon).", "PBEsol single point, with a search for lower electronic states, in the DFT code, 2 runs (128 to 164 atoms): 88 to 475 s each on 16 vCPUs (AMD EPYC).", "RPBE single point, with a search for lower electronic states, in the DFT code, 2 runs (128 to 164 atoms): 81 to 535 s each on 16 vCPUs (AMD EPYC, Intel Xeon).", "r²SCAN relaxations of forms, paths and saddles in the DFT code, 3 runs (128 to 129 atoms): 159 to 241 s each on 8 vCPUs (AMD EPYC).", "PBEsol single point, with a search for lower electronic states, in the DFT code, 2 runs (128 to 129 atoms): 14 to 16 s each on one H200.", "r²SCAN single point, with a search for lower electronic states, in the DFT code (129 atoms): 30 s on one H200.", "RPBE single point, with a search for lower electronic states, in the DFT code, 2 runs (129 atoms): 15 to 21 s each on one H200."]}